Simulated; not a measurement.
{"formula": "ZrRuC", "space_group": "P-62m", "property": "plasma frequency and Fermi velocity", "method": {"name": "r²SCAN", "program": "The DFT code and BoltzTraP2 26.3.1", "known_error": "In our tests on 28 metals, its plasma frequencies missed the measured ones by 13% in the median and were mostly too high, most of all in the magnets Fe and FeSn, at 1.7 and 2.6 times the measured."}, "notes": ["BoltzTraP2 interpolated the bands from 405 irreducible k-points. The sums over the Fermi surface are at 300 K, without spin–orbit coupling. The plasma frequency is Drude's, unscreened. All electrons are taken to have one mean free path λ, which isn't calculated. Correlations that make electrons heavier are left out."], "caution": "Some of these results are doubtful; see the notes after them.", "values": {"plasma_frequency_eV": 4.22, "rms_fermi_velocity_1e5_m_per_s": 4.35, "resistivity_times_mean_free_path_1e-16_ohm_m2": 12.5, "lowest_plasma_frequency_eV": 1.92, "highest_plasma_frequency_eV": 6.78, "resistivity_times_mean_free_path_along_best_axis_1e-16_ohm_m2": 4.96, "resistivity_times_mean_free_path_along_worst_axis_1e-16_ohm_m2": 50.8}, "structure": {"cell": {"a": 6.306, "c": 3.302}, "sites": [["Zr", "3f", 0.4124, 0, 0], ["Ru", "3g", 0.761, 0, 0.5], ["C", "1a", 0, 0, 0], ["C", "2d", "1/3", "2/3", 0.5]], "relaxed_in": "r²SCAN", "starting_structure": "a guess, made by putting other elements into a known structure and scaling its cell"}, "ground_state": {"method": "r²SCAN", "program": "dft", "energy_above_hull_meV_per_atom": 331, "magnetic_order": "none"}, "notes_on_the_results": {"notes": ["The plasma frequency is 1.92 eV in the ab plane and 6.78 along c, with a root mean square of 4.22. On their own k-mesh, these sums have 0.45 states per eV and atom at the Fermi level.", "The resistivity times λ is 50.8 × 10⁻¹⁶ Ω m² in the ab plane and 4.96 along c, with a harmonic mean of 12.5.", "Its free electrons move almost only along one direction. Such a metal often opens a gap by a Peierls distortion, which needs a larger cell or less symmetry than the relaxation allows."]}, "run_times": {"this_property": ["r²SCAN single point with band energies, 2 runs (9 atoms, 588 k-points): 17 s (bands at 80 k-points) and 19 s (bands at 176 k-points) on 4 vCPUs (AMD EPYC).", "r²SCAN single point with band energies, 3 runs (9 atoms, 588 k-points): from 11 s (bands at 405 k-points) to 14 s (bands at 320 k-points) on 16 vCPUs (AMD EPYC), summing to 39 s.", "BoltzTraP2, band interpolation and Boltzmann transport, 3 runs (9 atoms, 4 bands): from 3 s (80 irreducible k-points) to 4 s (405 irreducible k-points) on 4 vCPUs (AMD EPYC), summing to 10 s.", "Together these used 13 vCPU-minutes."]}}